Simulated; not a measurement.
{"what": "One Ar atom of 50 eV hits Si(100)-(2×1), with one Br on each dimer atom, at 75° from the normal, as an ion from a plasma would", "aimed_at": "point 1 of an evenly scattered sequence, travelling at 198° from the x axis", "series": "Other records change one of the energy, the projectile, the angle, the aim and the surface.", "method": "Born–Oppenheimer dynamics on r²SCAN forces from plane-wave PAW DFT in VASP, at a cutoff of 400 eV, with the PAW files Si_GW, H_GW, Br_GW and Ar_GW, the Γ point, Gaussian smearing of 0.08 eV and no dipole correction. Our script moved the atoms by velocity Verlet, with a varying time step. The slab was relaxed in r²SCAN, to forces of 0.04 eV/Å, and starts at rest, with no thermal or zero-point motion. The Ar arrives as a neutral atom with 50 eV far from the surface, and stands for an ion that has been neutralised on its way in. The atoms at the slab's back are on weak springs, with friction and a mass of at least 16 daltons, so that they take up the shock as a deep solid would. Atoms over 6.1 Å to the side of the first contact have a weaker friction, which takes up what would have spread sideways, unless the projectile has touched them or they're off their sites. Spin-polarised states are tried as atoms come loose. They're also tried every 70 steps while a bond is broken. If a trial's state is lower, and the atom or group that gains the moment is loose, that gets the difference back as motion, having been pulled back by too high a state. Otherwise the difference is lost. Whatever comes clear of the slab is taken out of the cell, and its energy is corrected for the rest of its way by calculating it and the slab apart. The run ends 60 fs after the last atom had 1 eV or was on its way out, or at a limit of time or steps. It goes on for up to 510 fs after the hardest collision while a halogen, or a projectile heavier than He, is driven in and most of the energy is potential, since it may then rebound. If a bond has changed, an atom other than H is over 2 Å from its place, or the slab has gained or lost an atom, it's then relaxed with its back held, which is a sudden quench.", "surface": "The slab was cut from the bulk crystal, with 7 atomic layers and an H-capped back. The lowest 2 layers and their H are held. For this impact it was repeated sideways, to 2 times the area and thickened by 2.7 Å of its crystal. The cell is Si₁₄₄Br₁₆H₃₂, over 236 Å², and 13.7 Å thick. Here only 64 atoms count as its back, and the rest are free.", "known_errors": "This is one trajectory, and no yield or mean. The first collision changes smoothly with the aim and the energy, but what leaves and what damage stays can change wholly with a shift of a few tenths of an Å, as a real surface's vibrations would bring. The surface is undamaged, where one under a plasma is soon disordered. The electrons stay in their ground state, so an ion's neutralisation energy and any heating of the electrons are left out. The usual cells' sizes and frictions were tested with the learned potential NEP89 and a ZBL repulsion, on 780 impacts of Ar at 25 to 75 eV on 13 surfaces, against cells of about 800 to 1,500 atoms, which for the amorphous ones were wider but no deeper. The projectile's fate was the same in 97%, and the energy that it kept differed by a mean 0.4% of the impact's. Where either cell lost an atom off its top, both lost as many in about 70%. The counts of broken bonds differed by 28% of their mean. This sort of impact hasn't been checked against measurements.", "depths": "Depths count down from the host's top, which is the highest atom of its own elements in the slab at rest, outside any loose molecule, and are negative above that. Bonds are judged by distance.", "first_atoms_near_the_line_of_flight_in_r²SCAN": [{"atom": "Br", "depth_Å": -2.1, "off_the_line_by_Å": 1.68, "bonded_to": "1 Si", "its_shortest_bond_Å": 2.22, "Bader_charge_e": -0.65}, {"atom": "Br", "depth_Å": -2.1, "off_the_line_by_Å": 0.29, "bonded_to": "1 Si", "its_shortest_bond_Å": 2.22, "Bader_charge_e": -0.65}, {"atom": "Br", "depth_Å": -2.1, "off_the_line_by_Å": 1.98, "bonded_to": "1 Si", "its_shortest_bond_Å": 2.22, "Bader_charge_e": -0.65}, {"atom": "Si", "depth_Å": 1.2, "off_the_line_by_Å": 1.46, "bonded_to": "4 Si", "its_shortest_bond_Å": 2.35}], "outcome_in_r²SCAN": "The Ar is reflected, and keeps 47.32 eV (94.6% of its energy). Nothing else leaves within 188 fs. No bond is left broken or new.", "the_trajectory_in_r²SCAN": {"fs": 188, "steps": 171, "the_projectile's_greatest_depth_Å": -3.8, "its_closest_approaches_Å": {"Br": 2.04}, "what_came_clear": [{"what": "Ar", "through": "the top", "clear_after_fs": 127, "kinetic_energy_far_away_eV": 47.32, "degrees_from_the_normal": 72, "turned_by_degrees": 33, "cost_of_the_rest_of_its_way_when_taken_out_eV": 0.01}], "greatest_kinetic_energy_of_one_of_the_slab's_atoms_eV": {"Si": {"in_the_trajectory": 0.4, "from_a_head-on_collision_of_two_free_atoms": 48.48}, "Br": {"in_the_trajectory": 1.13, "from_a_head-on_collision_of_two_free_atoms": 44.44}}, "where_the_energy_is_at_the_end_eV": {"the_motion_of_all_that_left": 47.32, "the_motion_of_all_that_stayed": 0.92, "potential_energy": 1.43, "taken_up_by_friction": 0.25, "lost_by_the_total's_error": 0.07}, "some_steps": {"columns": ["fs", "the projectile's depth, Å", "its kinetic energy, eV", "its nearest atom, Å", "the slab's kinetic energy, eV", "the potential energy, eV"], "rows": [[0.8, -5.53, 50.03, "Br 3.90", 0.0, -0.02], [5.0, -5.36, 50.03, "Br 3.62", 0.0, -0.02], [9.2, -5.19, 50.03, "Br 3.45", 0.0, -0.01], [13.4, -5.02, 50.04, "Br 3.40", 0.0, -0.01], [17.6, -4.86, 50.03, "Br 3.39", 0.0, 0.01], [21.7, -4.69, 49.86, "Br 2.93", 0.0, 0.18], [25.9, -4.53, 49.22, "Br 2.54", 0.01, 0.8], [30.2, -4.37, 48.11, "Br 2.30", 0.05, 1.87], [55.7, -3.87, 48.17, "Br 2.67", 0.39, 1.43], [81.5, -3.95, 44.87, "Br 2.10", 1.04, 4.02], [84.2, -4.01, 44.03, "Br 2.04", 1.23, 4.66], [99.1, -4.63, 47.23, "Br 3.16", 1.95, 0.68], [124.9, -5.87, 47.33, "Br 4.13", 1.45, 1.04], [167.4, null, null, null, 1.02, 1.39]]}}, "the_hardest_collision": {"about": "The step with the greatest force on the projectile, before anything had left. Its potential energy counts from the slab at rest and the projectile far away, and is a single point in each method on r²SCAN's structures. ", "fs": 84.2, "depth_Å": -4.01, "nearest_atom": "Br", "distance_Å": 2.04, "r²SCAN_force_eV_per_Å": 13.1, "the_projectile's_kinetic_energy_eV": 44.03, "potential_energy_eV": {"r²SCAN": 4.67, "r²SCAN+rVV10": 4.56, "PBEsol": 4.2, "RPBE": 4.96}, "the_methods'_spread": "0.76 eV, which is 2% of the impact's energy"}, "starting_structure": {"about": "36 atoms at and beneath the first contact, relaxed in r²SCAN. All places are in Cartesian Å, with x and y from the aim, and z from the host's top. The line of flight crosses x = y = 0 at z = 4.09.", "cell": [[10.872, 10.872, 0.0], [-10.872, 10.872, 0.0], [0.0, 0.0, 27.7]], "r²SCAN_gap_on_these_k-points_eV": 1.2, "atoms": ["Br 0.93 0.06 2.10", "Br 3.64 2.78 2.10", "Br 3.63 -2.65 2.10", "Br -1.81 2.79 2.10", "Br 6.34 0.07 2.10", "Br -1.79 -2.66 2.10", "Br 0.91 5.51 2.10", "Si 0.41 0.57 0.00", "Si 3.13 3.29 0.00", "Si -1.30 2.28 -0.01", "Si 4.14 -3.16 -0.01", "Si 1.42 5.00 -0.01", "Si -2.31 -2.15 0.00", "Si 6.86 -0.44 -0.01", "Si -4.01 -0.44 -0.01", "Si 2.21 1.49 -1.20", "Si -0.51 -1.23 -1.20", "Si 4.93 4.21 -1.20", "Si 5.06 -1.36 -1.21", "Si -0.38 4.08 -1.21", "Si 2.34 -4.08 -1.21", "Si -3.09 1.36 -1.21", "Si 7.78 1.36 -1.21", "Si 3.63 0.07 -2.45", "Si 0.91 -2.65 -2.45", "Si 6.35 2.79 -2.45", "Si 0.92 2.78 -2.69", "Si -1.80 0.06 -2.69", "Si 3.64 5.50 -2.69", "Si 6.36 -2.66 -2.69", "Si 2.28 -1.29 -3.84", "Si 4.99 1.42 -3.84", "Si -0.44 1.42 -4.02", "Si 2.28 4.14 -4.02", "Si 0.95 0.03 -5.29", "Si 3.67 2.75 -5.29"]}, "run_times": ["r²SCAN relaxation in VASP (192 atoms): 1,240 s on 32 vCPUs (AMD EPYC).", "single points of a free atom or molecule in VASP, in several spin states (r²SCAN) (1 atoms): 32 s on 16 vCPUs (AMD EPYC).", "a leg of a r²SCAN trajectory in VASP, 2 runs (193 atoms): 5,485 to 7,278 s each on 32 vCPUs (AMD EPYC, Intel Xeon).", "single points in VASP (r²SCAN, r²SCAN+rVV10, PBEsol, RPBE), 2 runs (192 to 193 atoms): 563 to 708 s each on 32 vCPUs (AMD EPYC).", "single points of a free atom or molecule in VASP, in several spin states (r²SCAN, r²SCAN+rVV10, PBEsol, RPBE) (1 atoms): 54 s on 16 vCPUs (AMD EPYC).", "r²SCAN single point in VASP, with Bader's charges by critic2 (192 atoms): 284 s on 32 vCPUs (AMD EPYC)."]}